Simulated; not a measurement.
{"series": "Adsorption of light diatomic gases on bare hexagonal La₂O₃(0001)", "what_changes": "the molecule", "about": "These values are gathered from the members' own records, and the series may have further members that aren't given here. A pair of members is compared in the methods that have both. The methods disagree on it if two put it in opposite orders, each by more than any stated margin, and it's otherwise too close to tell if one is within that margin. Signs are counted likewise. A percentage is null where the mean size is within the margin. Agreement between methods doesn't show that they're right.", "quantities": [{"quantity": "adsorption energy, in eV", "methods_and_checks": ["Plane-wave PAW DFT, with one adsorbate in a periodic slab's cell. A learned potential proposed the poses, r²SCAN+rVV10 relaxed the best, and the other functionals took its lowest structure, which they relaxed again on metals and left as it was elsewhere, so another form may be lower in them. Each value is for the lowest structure found in which the adsorbate stays whole, counted from the clean slab and the free adsorbate, and is negative for binding. A member that reacted in every start, or in effect in its lowest structure, is missing. Reactions weren't searched for and no barrier was calculated, so a member with no remark on a lower product may be only metastable too. Members can also differ in their cell, as each one's coverage shows, and unlike surfaces in their slab's thickness and in how fully they're ended."], "members": [{"member": "H2", "note": "0.8 per nm²; H partly bonded to the surface's La at 2.85 Å", "r²SCAN+rVV10": -0.1, "rev-vdW-DF2": -0.08, "RPBE-D3": -0.08, "HSE06-D3": -0.13, "ωB97M-V": -0.11}, {"member": "N2", "note": "0.8 per nm²; N bonded to the surface's La at 2.94 Å", "r²SCAN+rVV10": -0.21, "rev-vdW-DF2": -0.18, "RPBE-D3": -0.13, "HSE06-D3": -0.23, "ωB97M-V": -0.2}, {"member": "CO", "note": "0.8 per nm²; C bonded to the surface's La at 2.92 Å", "r²SCAN+rVV10": -0.31, "rev-vdW-DF2": -0.27, "RPBE-D3": -0.2, "HSE06-D3": -0.32, "ωB97M-V": -0.27}, {"member": "NO", "note": "0.8 per nm²; N bonded to the surface's La at 2.77 Å; its class is unchecked against measurements", "r²SCAN+rVV10": -0.4, "rev-vdW-DF2": -0.37, "RPBE-D3": -0.23, "HSE06-D3": -0.26, "ωB97M-V": -0.13}, {"member": "O2", "note": "0.8 per nm²; O bonded to the surface's La at 3.01 Å; its class is unchecked against measurements", "r²SCAN+rVV10": -0.17, "rev-vdW-DF2": -0.12, "RPBE-D3": -0.07, "HSE06-D3": -0.14, "ωB97M-V": -0.15}], "agreement": {"margin": 0.05, "all methods": {"on_each_member's_sign": {"agree": 5, "disagree": 0}, "on_each_pair's_order": {"agree": 3, "disagree": 2, "too_close_to_tell": 5}}, "rev-vdW-DF2 against r²SCAN+rVV10": {"on_each_member's_sign": {"agree": 5, "disagree": 0}, "on_each_pair's_order": {"agree": 8, "disagree": 0, "too_close_to_tell": 2}, "mean_difference": 0.034, "mean_absolute_difference_as_percent_of_the_mean_size": 14.3, "mean_absolute_difference_in_changes_between_members_as_percent_of_their_mean_size": 9.5}, "RPBE-D3 against r²SCAN+rVV10": {"on_each_member's_sign": {"agree": 5, "disagree": 0}, "on_each_pair's_order": {"agree": 6, "disagree": 0, "too_close_to_tell": 4}, "mean_difference": 0.096, "mean_absolute_difference_as_percent_of_the_mean_size": 40.3, "mean_absolute_difference_in_changes_between_members_as_percent_of_their_mean_size": 44.6}, "HSE06-D3 against r²SCAN+rVV10": {"on_each_member's_sign": {"agree": 5, "disagree": 0}, "on_each_pair's_order": {"agree": 6, "disagree": 1, "too_close_to_tell": 3}, "mean_difference": 0.022, "mean_absolute_difference_as_percent_of_the_mean_size": 19.3, "mean_absolute_difference_in_changes_between_members_as_percent_of_their_mean_size": 52.7}, "ωB97M-V against r²SCAN+rVV10": {"on_each_member's_sign": {"agree": 5, "disagree": 0}, "on_each_pair's_order": {"agree": 4, "disagree": 2, "too_close_to_tell": 4}, "mean_difference": 0.066, "mean_absolute_difference_as_percent_of_the_mean_size": 29.4, "mean_absolute_difference_in_changes_between_members_as_percent_of_their_mean_size": 79.7}}}]}